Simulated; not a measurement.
{"material": "P6₃/mmc AgAlO₂(11-20) on P6₃mc AlN(10-10)", "family": "junctions of semiconductors and insulators", "design": {"substrate": "AlN", "film": "AgAlO2", "fit": 1}, "method": "One abrupt interface between two stoichiometric slabs in vacuum, at 0 K, with the film strained to the substrate. Indices are on the axes of each space group's standard setting. Each crystal was relaxed beforehand in r²SCAN+rVV10 in VASP. The learned potential PET-MAD ranked its faces and endings, and with D3 chose the arrangement, and but for magnetic metals and some other magnets set the film's thinning and inner displacements and each slab's far face, which DFT holds as they are. r²SCAN+rVV10 in our DFT code (PAW, 480 eV, dipole correction) relaxed up to 6 Å on each side of the interface, and the same atoms of each slab alone, for up to three pairs of endings. The values are those of the pair with the highest work of separation less the cost of its two cuts, which is the potential's less what the bare slabs gain in DFT. Band edges are those of the unstrained bulk crystals in HSE06, plus any spin–orbit shift from r²SCAN in VASP, lined up by the atoms' potentials in each slab's middle, and followed to the interface along any field there.", "check_against_measurements": {"summary": "The valence offsets were compared with published measurements on 103 pairs, whatever face was measured, and the conduction offsets on 40, many of them derived from measured gaps. They were 0.91 and 0.93 eV off (root mean square). Half of the valence offsets were within 0.38 eV, but 19 missed by over 1 eV, and the worst by 3.9 eV. Sorted afterwards, those with a face that is said to be made neutral by a partly filled plane, or with a warning of a field, did no better than predicting no change, and those with a gap of over 6 eV were about 1.2 eV off. The work and the dipole are unchecked. About a fifth of the library was added after this comparison: most of its magnets, ordered alloys and semimetals, every crystal of over 24 atoms, and those with Pr, Nd or a noble gas.", "properties": {"valence offset": {"bar": "missed, with a mean error in a change of 0.92 eV, against a bar of 0.35 and 1.76 for predicting no change", "least_change_taken_as_resolved": "0.95 eV"}, "conduction offset": {"bar": "missed, with a mean error in a change of 0.70 eV, against a bar of 0.35 and 1.42 for predicting no change", "least_change_taken_as_resolved": "0.95 eV"}}}, "warnings": ["Nothing tests how far the two crystals would react in time, or whether this interface could be grown. Other faces, endings or oxygen contents can give very different values."], "substrate": {"formula": "AlN", "space_group": "P6_3mc", "lattice_lengths_A": [3.102, 3.102, 4.972], "face": "(10-10)", "cells_in_the_ending": 1, "outer_planes_before_relaxing": "AlN, AlN at 0.9 Å, AlN at 2.7 Å", "on_the_relaxed_bare_face": "each element's outermost atom lies at a depth of 0.0 Å for N and 0.2 Å for Al", "hse06_gap_eV": 5.64, "r2scan_rvv10_gap_without_spin_orbit_coupling_eV": 4.88, "spin_orbit_coupling_included": false, "bare_ionisation_energy_eV": 6.85, "bare_electron_affinity_eV": 1.21}, "film": {"formula": "AgAlO2", "space_group": "P6_3/mmc", "lattice_lengths_A": [2.869, 2.869, 12.224], "face": "(11-20)", "cells_in_the_ending": 1, "outer_planes_before_relaxing": "Ag₂Al₂O₄, Ag₂Al₂O₄ at 1.4 Å, Ag₂Al₂O₄ at 2.9 Å", "on_the_relaxed_bare_face": "each element's outermost atom lies at a depth of 0.0 Å for Ag, 0.1 Å for O and 0.3 Å for Al", "note": "The lattice lengths are the unstrained crystal's, and the bare levels the strained film's.", "hse06_gap_eV": 2.88, "r2scan_rvv10_gap_without_spin_orbit_coupling_eV": 1.92, "spin_orbit_coupling_included": true, "bare_ionisation_energy_eV": 6.05, "bare_electron_affinity_eV": 3.17}, "fit": "1 cell of AgAlO₂(11-20) on 4 of AlN(10-10), with [1-100] along [0001], in 61.7 Å² and 216 atoms; the film is strained by +1.5% and +0.0% in the plane and −0.1% along its normal", "values": {"valence_offset_eV": 0.12, "conduction_offset_eV": -2.64, "work_of_separation_J_per_m2": 2.45, "shortest_distance_across_A": 1.83, "interface_dipole_eV": -0.68, "alignment": "between types I and II, as the two valence edges are nearly level"}, "standard_errors": {}, "definitions": {"valence_offset_eV": "The film's valence edge less the substrate's.", "conduction_offset_eV": "The film's conduction edge less the substrate's.", "work_of_separation_J_per_m2": "The energy to part the interface into two relaxed slabs, with the film still strained.", "shortest_distance_across_A": "The shortest distance between an atom of the substrate and one of the film.", "interface_dipole_eV": "How far joining raises the film's levels against the substrate's, from where a common vacuum level puts them."}, "search": ["the learned potential PET-MAD, with D3's dispersion, relaxed 32 placings, and has a work of separation of 2.54 J/m² for this one", "AlN ends, before relaxing and in one cell of its face, in AlN, AlN at 0.9 Å, AlN at 2.7 Å", "AgAlO₂ ends, before relaxing and in one cell of its face, in Ag₂Al₂O₄, Ag₂Al₂O₄ at 1.4 Å, Ag₂Al₂O₄ at 2.9 Å"], "other_endings": [], "bonding": "shortest distance across 1.83 Å (O–Al, the film's atom first); contacts within 1.17 times their covalent radii and 0.7 Å of both atoms' shortest: O–Al 6.5 per nm² at 1.83–1.88 Å, Al–N 6.5 per nm² at 2.09–2.20 Å, Al–Al 3.2 per nm² at 2.64 Å, Ag–Al 1.6 per nm² at 2.86 Å", "structure": {"cell_A": [[0.0, 4.972, 0.0], [-12.406, 0.0, 0.0], [0.0, 0.0, 50.4]], "symbols": "Al N Al N Al N Al N Al N Al N Al N Al N Al N Al N Al N Al N Al N Al N Al N Al N Al N Al N Al N Al N Al N Al N Al N Al N Al N Al N Al N Al N Al N Al N Al N Al N Al N Al N Al N Al N Al N Al N Al N Al N Al N Al N Al N Al N Al N Al N Al N Al N Al N Al N Al N Al N Al N Al N Al N Al N Ag Ag Al Al O O O O Ag Ag Al Al O O O O Ag Ag Al Al O O O O Ag Ag Al Al O O O O Ag Ag Al Al O O O O Ag Ag Al Al O O O O Ag Ag Al Al O O O O Ag Ag Al Al O O O O Ag Ag Al Al O O O O Ag Ag Al Al O O O O Ag Ag Al Al O O O O Ag Ag Al Al O O O O Ag Ag Al Al O O O O", "substrate_atoms": 112, "positions_from_the_learned_potential_A": [[-6.21, 4.84, 7.47], [-6.2, 3.09, 7.27], [-7.75, 2.5, 8.04], [-7.76, 0.6, 8.1], [-7.76, 4.95, 9.95], [-7.76, 3.06, 9.91], [-9.31, 2.49, 10.79], [-9.31, 0.59, 10.8], [-6.2, 4.96, 12.59], [-6.2, 3.07, 12.59], [-7.75, 2.48, 13.49], [-7.75, 0.58, 13.49], [-7.75, 4.96, 15.28], [-7.75, 3.07, 15.28], [-9.3, 2.48, 16.17], [-9.3, 0.58, 16.17], [-6.2, 4.96, 17.96], [-6.2, 3.07, 17.96], [-7.75, 2.48, 18.86], [-7.75, 0.58, 18.86], [-7.72, 0.01, 20.65], [-7.72, 3.09, 20.65], [-9.29, 2.47, 21.48], [-9.29, 0.59, 21.45], [-6.2, 0.18, 23.51], [-6.2, 3.2, 23.47], [-7.85, 2.63, 24.26], [-7.89, 0.76, 24.29], [-3.1, 4.84, 7.47], [-3.1, 3.09, 7.27], [-4.65, 2.5, 8.04], [-4.65, 0.6, 8.1], [-4.65, 4.95, 9.95], [-4.65, 3.06, 9.91], [-6.2, 2.49, 10.79], [-6.2, 0.59, 10.8], [-3.1, 4.96, 12.59], [-3.1, 3.07, 12.59], [-4.65, 2.48, 13.49], [-4.65, 0.58, 13.49], [-4.65, 4.96, 15.28], [-4.65, 3.07, 15.28], [-6.2, 2.48, 16.17], [-6.2, 0.58, 16.17], [-3.1, 4.96, 17.96], [-3.1, 3.07, 17.96], [-4.65, 2.48, 18.86], [-4.65, 0.58, 18.86], [-4.69, 0.01, 20.65], [-4.68, 3.09, 20.65], [-6.2, 2.54, 21.62], [-6.2, 0.63, 21.64], [-3.12, 4.95, 23.19], [-3.09, 3.08, 23.23], [-4.55, 2.63, 24.26], [-4.51, 0.76, 24.29], [-0.0, 4.84, 7.47], [-0.0, 3.09, 7.27], [-1.55, 2.5, 8.04], [-1.55, 0.6, 8.1], [-1.55, 4.95, 9.95], [-1.55, 3.06, 9.91], [-3.1, 2.49, 10.79], [-3.1, 0.59, 10.8], [-0.0, 4.96, 12.59], [-0.0, 3.07, 12.59], [-1.55, 2.48, 13.49], [-1.55, 0.58, 13.49], [-1.55, 4.96, 15.28], [-1.55, 3.07, 15.28], [-3.1, 2.48, 16.17], [-3.1, 0.58, 16.17], [-0.0, 4.96, 17.96], [-0.0, 3.07, 17.96], [-1.55, 2.48, 18.86], [-1.55, 0.58, 18.86], [-1.53, 4.95, 20.65], [-1.53, 3.05, 20.65], [-3.11, 2.47, 21.48], [-3.11, 0.59, 21.45], [-12.4, 4.84, 23.45], [-12.4, 2.93, 23.44], [-1.65, 2.31, 24.15], [-1.64, 0.41, 24.19], [-9.31, 4.84, 7.47], [-9.31, 3.09, 7.27], [-10.86, 2.5, 8.04], [-10.86, 0.6, 8.1], [-10.86, 4.95, 9.95], [-10.86, 3.06, 9.91], [-0.0, 2.49, 10.79], [-0.0, 0.59, 10.8], [-9.3, 4.96, 12.59], [-9.3, 3.07, 12.59], [-10.86, 2.48, 13.49], [-10.86, 0.58, 13.49], [-10.86, 4.96, 15.28], [-10.86, 3.07, 15.28], [-12.41, 2.48, 16.17], [-12.41, 0.58, 16.17], [-9.3, 4.96, 17.96], [-9.3, 3.07, 17.96], [-10.86, 2.48, 18.86], [-10.86, 0.58, 18.86], [-10.87, 4.94, 20.65], [-10.87, 3.05, 20.65], [-12.4, 2.42, 21.58], [-12.41, 0.52, 21.6], [-9.28, 4.95, 23.2], [-9.31, 3.08, 23.23], [-10.75, 2.31, 24.14], [-10.76, 0.41, 24.19], [-6.2, 3.88, 43.13], [-12.4, 1.9, 43.13], [-9.3, 0.4, 42.78], [-3.09, 0.4, 42.78], [-8.34, 3.92, 43.07], [-10.26, 1.85, 43.07], [-2.13, 1.86, 43.07], [-4.05, 3.92, 43.07], [-6.2, 1.3, 41.65], [-12.4, 4.47, 41.65], [-9.3, 2.89, 41.73], [-3.09, 2.89, 41.73], [-8.3, 1.3, 41.57], [-10.29, 4.48, 41.57], [-2.1, 4.48, 41.57], [-4.09, 1.3, 41.57], [-6.2, 3.75, 40.2], [-12.4, 2.02, 40.21], [-9.3, 0.4, 40.11], [-3.1, 0.41, 40.11], [-8.34, 3.74, 40.19], [-10.26, 2.04, 40.19], [-2.14, 2.04, 40.19], [-4.05, 3.74, 40.19], [-6.2, 1.24, 38.75], [-12.4, 4.53, 38.75], [-9.3, 2.89, 38.76], [-3.1, 2.89, 38.76], [-8.33, 1.24, 38.73], [-10.27, 4.54, 38.73], [-2.13, 4.55, 38.73], [-4.06, 1.24, 38.73], [-6.2, 3.7, 37.31], [-12.4, 2.05, 37.31], [-9.3, 0.4, 37.31], [-3.1, 0.41, 37.31], [-8.33, 3.72, 37.31], [-10.26, 2.06, 37.31], [-2.13, 2.07, 37.31], [-4.06, 3.72, 37.31], [-6.2, 1.22, 35.88], [-12.4, 4.54, 35.88], [-9.3, 2.89, 35.88], [-3.1, 2.89, 35.88], [-8.33, 1.23, 35.88], [-10.26, 4.54, 35.88], [-2.13, 4.56, 35.88], [-4.06, 1.24, 35.88], [-6.2, 3.7, 34.45], [-12.4, 2.05, 34.45], [-9.3, 0.4, 34.45], [-3.1, 0.41, 34.45], [-8.33, 3.72, 34.45], [-10.26, 2.06, 34.45], [-2.13, 2.07, 34.45], [-4.06, 3.72, 34.45], [-6.2, 1.22, 33.01], [-12.4, 4.54, 33.01], [-9.3, 2.89, 33.01], [-3.1, 2.89, 33.01], [-8.33, 1.23, 33.01], [-10.26, 4.54, 33.01], [-2.13, 4.56, 33.01], [-4.06, 1.24, 33.01], [-6.2, 3.7, 31.58], [-12.4, 2.05, 31.58], [-9.3, 0.4, 31.58], [-3.1, 0.41, 31.58], [-8.33, 3.72, 31.58], [-10.26, 2.06, 31.58], [-2.13, 2.07, 31.58], [-4.06, 3.72, 31.58], [-6.2, 1.25, 30.16], [-12.4, 4.52, 30.17], [-9.3, 2.89, 30.14], [-3.1, 2.89, 30.14], [-8.33, 1.23, 30.14], [-10.27, 4.55, 30.13], [-2.13, 4.55, 30.13], [-4.06, 1.23, 30.14], [-6.2, 3.77, 28.79], [-12.4, 2.01, 28.83], [-9.3, 0.4, 28.69], [-3.1, 0.41, 28.69], [-8.33, 3.72, 28.71], [-10.26, 2.06, 28.71], [-2.13, 2.06, 28.71], [-4.06, 3.72, 28.71], [-6.2, 1.39, 27.29], [-12.4, 4.38, 27.29], [-9.28, 2.89, 27.26], [-3.11, 2.89, 27.26], [-8.33, 1.22, 27.25], [-10.24, 4.55, 27.23], [-2.16, 4.55, 27.23], [-4.06, 1.22, 27.25], [-6.2, 4.0, 26.08], [-12.4, 1.81, 26.17], [-9.29, 0.4, 25.79], [-3.11, 0.4, 25.79], [-8.28, 3.59, 25.83], [-10.3, 2.15, 25.92], [-2.1, 2.15, 25.92], [-4.11, 3.59, 25.83]], "relaxed_positions_A": [[-6.21, 4.84, 7.47], [-6.2, 3.09, 7.27], [-7.75, 2.5, 8.04], [-7.76, 0.6, 8.1], [-7.76, 4.95, 9.95], [-7.76, 3.06, 9.91], [-9.31, 2.49, 10.79], [-9.31, 0.59, 10.8], [-6.2, 4.96, 12.59], [-6.2, 3.07, 12.59], [-7.75, 2.48, 13.49], [-7.75, 0.58, 13.49], [-7.75, 4.96, 15.28], [-7.75, 3.07, 15.28], [-9.3, 2.48, 16.17], [-9.3, 0.58, 16.17], [-6.2, 4.96, 17.96], [-6.2, 3.07, 17.96], [-7.75, 2.48, 18.86], [-7.75, 0.58, 18.86], [-7.72, 0.01, 20.65], [-7.72, 3.09, 20.65], [-9.29, 2.47, 21.49], [-9.3, 0.59, 21.46], [-6.2, 0.18, 23.52], [-6.2, 3.2, 23.48], [-7.85, 2.63, 24.27], [-7.89, 0.76, 24.3], [-3.1, 4.84, 7.47], [-3.1, 3.09, 7.27], [-4.65, 2.5, 8.04], [-4.65, 0.6, 8.1], [-4.65, 4.95, 9.95], [-4.65, 3.06, 9.91], [-6.2, 2.49, 10.79], [-6.2, 0.59, 10.8], [-3.1, 4.96, 12.59], [-3.1, 3.07, 12.59], [-4.65, 2.48, 13.49], [-4.65, 0.58, 13.49], [-4.65, 4.96, 15.28], [-4.65, 3.07, 15.28], [-6.2, 2.48, 16.17], [-6.2, 0.58, 16.17], [-3.1, 4.96, 17.96], [-3.1, 3.07, 17.96], [-4.65, 2.48, 18.86], [-4.65, 0.58, 18.86], [-4.68, 0.01, 20.65], [-4.68, 3.09, 20.65], [-6.2, 2.54, 21.62], [-6.2, 0.63, 21.64], [-3.12, 4.96, 23.2], [-3.09, 3.08, 23.24], [-4.55, 2.63, 24.27], [-4.51, 0.76, 24.3], [-0.0, 4.84, 7.47], [-0.0, 3.09, 7.27], [-1.55, 2.5, 8.04], [-1.55, 0.6, 8.1], [-1.55, 4.95, 9.95], [-1.55, 3.06, 9.91], [-3.1, 2.49, 10.79], [-3.1, 0.59, 10.8], [0.0, 4.96, 12.59], [0.0, 3.07, 12.59], [-1.55, 2.48, 13.49], [-1.55, 0.58, 13.49], [-1.55, 4.96, 15.28], [-1.55, 3.07, 15.28], [-3.1, 2.48, 16.17], [-3.1, 0.58, 16.17], [0.0, 4.96, 17.96], [0.0, 3.07, 17.96], [-1.55, 2.48, 18.86], [-1.55, 0.58, 18.86], [-1.53, 4.95, 20.65], [-1.53, 3.05, 20.65], [-3.11, 2.47, 21.49], [-3.11, 0.59, 21.46], [-12.4, 4.84, 23.45], [-12.4, 2.93, 23.45], [-1.65, 2.31, 24.16], [-1.64, 0.41, 24.19], [-9.31, 4.84, 7.47], [-9.31, 3.09, 7.27], [-10.86, 2.5, 8.04], [-10.86, 0.6, 8.1], [-10.86, 4.95, 9.95], [-10.86, 3.06, 9.91], [-0.0, 2.49, 10.79], [-0.0, 0.59, 10.8], [-9.3, 4.96, 12.59], [-9.3, 3.07, 12.59], [-10.86, 2.48, 13.49], [-10.86, 0.58, 13.49], [-10.86, 4.96, 15.28], [-10.86, 3.07, 15.28], [-12.41, 2.48, 16.17], [-12.41, 0.58, 16.17], [-9.3, 4.96, 17.96], [-9.3, 3.07, 17.96], [-10.86, 2.48, 18.86], [-10.86, 0.58, 18.86], [-10.87, 4.95, 20.65], [-10.87, 3.05, 20.65], [-12.41, 2.42, 21.58], [-12.41, 0.52, 21.6], [-9.29, 4.96, 23.2], [-9.31, 3.08, 23.24], [-10.75, 2.31, 24.16], [-10.77, 0.41, 24.19], [-6.2, 3.87, 43.14], [-12.4, 1.89, 43.14], [-9.3, 0.4, 42.8], [-3.09, 0.4, 42.8], [-8.34, 3.91, 43.09], [-10.26, 1.85, 43.09], [-2.14, 1.85, 43.09], [-4.05, 3.92, 43.09], [-6.2, 1.3, 41.67], [-12.4, 4.46, 41.66], [-9.3, 2.88, 41.75], [-3.09, 2.89, 41.75], [-8.3, 1.29, 41.59], [-10.29, 4.47, 41.59], [-2.1, 4.48, 41.59], [-4.09, 1.29, 41.59], [-6.2, 3.74, 40.22], [-12.4, 2.01, 40.22], [-9.3, 0.4, 40.13], [-3.1, 0.4, 40.13], [-8.34, 3.73, 40.2], [-10.26, 2.03, 40.2], [-2.14, 2.04, 40.2], [-4.05, 3.74, 40.2], [-6.2, 1.23, 38.77], [-12.4, 4.52, 38.77], [-9.3, 2.88, 38.78], [-3.1, 2.89, 38.78], [-8.33, 1.23, 38.75], [-10.27, 4.54, 38.75], [-2.13, 4.54, 38.74], [-4.06, 1.23, 38.74], [-6.2, 3.7, 37.33], [-12.4, 2.05, 37.33], [-9.3, 0.4, 37.33], [-3.1, 0.4, 37.33], [-8.33, 3.72, 37.33], [-10.26, 2.05, 37.33], [-2.13, 2.07, 37.33], [-4.06, 3.72, 37.33], [-6.2, 1.21, 35.9], [-12.4, 4.53, 35.9], [-9.3, 2.88, 35.9], [-3.1, 2.89, 35.9], [-8.33, 1.23, 35.9], [-10.26, 4.54, 35.9], [-2.13, 4.55, 35.9], [-4.06, 1.23, 35.9], [-6.2, 3.7, 34.46], [-12.4, 2.05, 34.46], [-9.3, 0.4, 34.46], [-3.1, 0.4, 34.46], [-8.33, 3.72, 34.46], [-10.26, 2.05, 34.46], [-2.13, 2.07, 34.46], [-4.06, 3.72, 34.46], [-6.2, 1.21, 33.03], [-12.4, 4.53, 33.03], [-9.3, 2.88, 33.03], [-3.1, 2.89, 33.03], [-8.33, 1.23, 33.03], [-10.26, 4.54, 33.03], [-2.13, 4.55, 33.03], [-4.06, 1.23, 33.03], [-6.2, 3.7, 31.6], [-12.4, 2.05, 31.6], [-9.3, 0.4, 31.6], [-3.1, 0.4, 31.6], [-8.33, 3.72, 31.6], [-10.26, 2.05, 31.6], [-2.13, 2.07, 31.6], [-4.06, 3.72, 31.6], [-6.2, 1.25, 30.18], [-12.4, 4.51, 30.17], [-9.3, 2.88, 30.15], [-3.1, 2.89, 30.15], [-8.33, 1.22, 30.16], [-10.27, 4.54, 30.15], [-2.13, 4.55, 30.15], [-4.07, 1.23, 30.16], [-6.2, 3.77, 28.82], [-12.4, 2.0, 28.85], [-9.3, 0.4, 28.71], [-3.1, 0.4, 28.71], [-8.33, 3.71, 28.73], [-10.26, 2.05, 28.73], [-2.13, 2.06, 28.73], [-4.06, 3.72, 28.73], [-6.2, 1.41, 27.31], [-12.4, 4.34, 27.3], [-9.28, 2.89, 27.27], [-3.11, 2.89, 27.27], [-8.33, 1.22, 27.27], [-10.24, 4.54, 27.24], [-2.16, 4.55, 27.24], [-4.06, 1.22, 27.27], [-6.2, 4.0, 26.14], [-12.4, 1.77, 26.21], [-9.28, 0.4, 25.81], [-3.12, 0.4, 25.81], [-8.27, 3.58, 25.84], [-10.29, 2.14, 25.92], [-2.1, 2.14, 25.92], [-4.12, 3.59, 25.84]], "largest_force_eV_per_A": 0.028}, "run_times": ["structure search with the learned potential PET-MAD and D3 (216 atoms): 631 s on 16 vCPUs (AMD EPYC).", "r²SCAN+rVV10 potentials and edges of a bulk crystal in our DFT code, 2 runs (4 to 8 atoms): 3 to 4 s each on 16 vCPUs (AMD EPYC).", "HSE06 band edges of a bulk crystal in our DFT code, 2 runs (4 to 8 atoms): 8 s each on 16 vCPUs (AMD EPYC, Intel Xeon).", "r²SCAN+rVV10 relaxation of a slab in our DFT code, 3 runs (104 to 216 atoms): 46 to 288 s each on 16 vCPUs (AMD EPYC).", "r²SCAN+rVV10 single point of a slab in our DFT code, 3 runs (104 to 216 atoms): 63 to 245 s each on 16 vCPUs (Intel Xeon)."]}